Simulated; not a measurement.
{"material": "amorphous Ge₃₇Si₁₀S₅₃", "family": "chalcogenide glasses", "design": {"Ge": 37, "As": 0, "Sb": 0, "Si": 10, "Ga": 0, "chalcogens": {"S": 100}}, "nominal_atomic_percent": {"Ge": 37, "Si": 10, "S": 53.0}, "method": "One small cell of this glass, which a learned potential quenched from the melt. r²SCAN-D3 in the DFT code relaxed the atoms without spin, in a cell whose volume the potential had set, and HSE06 was run on the result. A gap lies between a cell's highest filled and lowest empty levels at Γ. The gap without tail states leaves about four orbitals per hundred atoms out of each band. The formation energy is from the elements' crystals, with no correction. The quench is many orders of magnitude faster than any real melt's, and the glass has no hydrogen or pores, so a deposited film may be denser or lighter. This composition may crystallise or unmix when it is really melted. In tests r²SCAN-D3 lowered the potential's resting cells by 20 to 75 meV/atom, so the potential's structures are approximate.", "check_against_measurements": "None of these values has been checked against measurements.", "atoms_in_the_cell": {"Ge": 30, "S": 43, "Si": 8}, "shows_crystalline_order": false, "formation_energy_ev_per_atom": -0.3, "r2scan_gap_ev": 0.655, "r2scan_gap_without_tail_states_ev": 1.974, "hse06_gap_ev": 0.914, "hse06_gap_without_tail_states_ev": 2.433, "relaxation": {"converged": true, "steps": 30, "energy_change_ev": -2.33, "largest_force_left_ev_per_angstrom": 0.036}, "structure_from_the_learned_potential": {"cubic_cell_side_angstrom": 12.677, "positions_angstrom": {"Ge": [[10.931, 9.879, 7.402], [0.353, 4.368, 8.687], [9.74, 3.086, 7.477], [12.669, 5.732, 3.382], [3.09, 0.83, 10.681], [3.069, 4.526, 4.407], [4.611, 12.575, 1.243], [4.867, 12.374, 9.269], [1.428, 10.094, 2.88], [12.117, 6.489, 9.746], [10.661, 4.988, 4.844], [4.283, 10.815, 6.045], [4.078, 7.393, 1.934], [1.373, 7.93, 10.324], [1.26, 7.842, 7.009], [6.992, 6.59, 5.119], [12.297, 6.763, 1.026], [9.236, 9.015, 11.301], [5.933, 3.407, 10.117], [8.378, 5.765, 12.565], [2.622, 7.763, 12.53], [10.533, 6.825, 11.73], [7.727, 10.976, 8.14], [2.62, 3.824, 1.1], [2.79, 4.007, 7.984], [1.765, 6.755, 4.821], [3.076, 1.686, 6.556], [7.93, 3.329, 12.148], [8.134, 2.25, 5.557], [7.826, 10.847, 4.939]], "S": [[3.475, 3.111, 10.033], [1.456, 5.692, 0.008], [9.969, 2.82, 3.869], [0.788, 8.802, 0.918], [8.17, 6.17, 7.108], [7.032, 12.222, 9.838], [0.605, 10.056, 10.189], [1.678, 0.339, 5.252], [9.11, 9.359, 8.937], [3.998, 10.265, 9.23], [1.671, 0.275, 8.865], [6.942, 8.85, 11.48], [3.043, 8.362, 3.77], [9.484, 9.083, 5.449], [9.518, 4.369, 9.44], [10.29, 1.266, 8.757], [6.223, 8.114, 2.098], [6.334, 3.14, 7.777], [5.027, 6.144, 6.366], [9.878, 2.12, 12.151], [1.376, 10.143, 6.875], [4.257, 10.4, 0.358], [7.038, 4.131, 4.502], [9.693, 8.62, 2.085], [4.635, 11.714, 3.668], [4.264, 5.151, 2.421], [10.483, 11.63, 2.96], [10.19, 10.922, 12.134], [6.427, 9.804, 6.668], [12.653, 3.018, 10.491], [5.904, 5.717, 9.762], [2.71, 7.272, 8.64], [2.378, 0.567, 1.827], [4.977, 0.238, 7.022], [7.43, 11.32, 1.337], [4.262, 2.259, 4.455], [9.107, 5.528, 2.06], [12.514, 9.013, 4.258], [11.834, 3.772, 6.712], [1.193, 3.731, 3.064], [8.845, 12.163, 6.614], [7.2, 2.543, 1.52], [11.718, 7.498, 7.64]], "Si": [[10.607, 9.64, 3.731], [9.445, 10.608, 1.394], [6.23, 9.66, 0.643], [10.581, 2.717, 10.269], [6.37, 5.284, 7.756], [8.309, 3.752, 2.827], [1.989, 10.858, 8.804], [3.146, 0.538, 3.779]]}}, "structure_relaxed_by_dft": {"cubic_cell_side_angstrom": 12.677, "positions_angstrom": {"Ge": [[11.13, 9.962, 7.734], [0.269, 4.405, 8.559], [9.551, 2.835, 7.712], [0.149, 5.599, 3.409], [2.661, 1.026, 10.55], [3.981, 5.079, 5.192], [4.635, 12.589, 1.28], [4.547, 12.464, 9.3], [1.187, 9.943, 2.974], [11.981, 6.516, 9.581], [10.816, 4.882, 4.885], [4.238, 10.912, 6.145], [3.991, 7.579, 2.107], [1.237, 7.909, 10.259], [1.108, 7.882, 6.809], [8.509, 6.311, 5.046], [12.518, 6.674, 1.017], [9.309, 8.931, 11.245], [5.849, 3.471, 9.83], [8.11, 5.728, 12.584], [2.76, 7.809, 12.492], [10.488, 6.65, 11.722], [7.654, 11.06, 8.276], [2.796, 3.942, 1.459], [2.764, 4.12, 7.743], [1.949, 6.574, 4.846], [3.001, 1.819, 6.274], [8.752, 3.271, 0.117], [7.531, 2.32, 5.96], [7.714, 11.059, 5.044]], "S": [[3.369, 3.228, 9.823], [1.674, 5.648, 0.022], [10.307, 2.735, 4.053], [0.839, 8.797, 0.826], [8.445, 6.006, 7.361], [6.707, 12.103, 9.962], [0.208, 9.995, 9.832], [1.559, 0.41, 5.183], [9.024, 9.272, 8.971], [3.688, 10.327, 9.102], [1.452, 0.326, 8.611], [7.049, 8.73, 11.625], [2.891, 8.486, 4.0], [9.336, 9.329, 5.371], [9.402, 3.998, 9.699], [10.438, 1.029, 8.875], [6.125, 8.329, 2.311], [5.935, 3.498, 7.383], [5.348, 6.772, 6.097], [10.326, 1.774, 12.353], [1.16, 10.173, 6.606], [4.355, 10.515, 0.166], [7.248, 4.275, 4.499], [9.524, 8.589, 1.917], [4.441, 11.508, 3.678], [4.332, 5.42, 2.75], [10.566, 11.563, 2.802], [10.198, 10.864, 11.99], [6.399, 9.911, 6.795], [0.074, 3.132, 10.453], [5.79, 5.817, 9.602], [2.511, 7.345, 8.442], [2.358, 0.45, 1.675], [4.823, 0.403, 7.059], [7.444, 11.381, 1.329], [4.136, 2.191, 4.282], [9.47, 5.062, 1.846], [12.243, 8.642, 4.084], [11.625, 3.575, 6.798], [0.969, 3.622, 2.817], [8.725, 12.295, 6.826], [7.621, 2.184, 1.778], [11.565, 7.57, 7.487]], "Si": [[10.446, 9.568, 3.61], [9.423, 10.621, 1.256], [6.263, 9.712, 0.686], [10.738, 2.471, 10.373], [6.377, 5.646, 7.573], [8.616, 3.512, 3.058], [1.702, 10.897, 8.575], [3.038, 0.461, 3.671]]}}, "run_times": ["a learned potential's quench at 0.5 K/ps in LAMMPS, 4 melts to a run, 4 runs (400 atoms): 5,573 to 8,247 s each on 4 vCPUs (AMD EPYC, Intel Xeon).", "a learned potential's quench of 6 small cells in LAMMPS (81 atoms): 250 s on 4 vCPUs (AMD EPYC).", "r²SCAN-D3 relaxation, 6 runs (79 to 81 atoms): 90 to 247 s each on 16 vCPUs (AMD EPYC, Intel Xeon).", "r²SCAN-D3 single point, 6 runs (79 to 81 atoms): 7 to 16 s each on 16 vCPUs (AMD EPYC, Intel Xeon).", "HSE06 single point, 6 runs (79 to 81 atoms): 15 to 50 s each on 16 vCPUs (AMD EPYC, Intel Xeon)."]}